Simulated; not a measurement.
{"material": "P-3m1 CaZn₂As₂(0001) on P6₃/mmc Sc₂O₂S(0001)", "family": "junctions of semiconductors and insulators", "design": {"substrate": "Sc2O2S", "film": "CaZn2As2", "fit": 1}, "method": "One abrupt interface between two stoichiometric slabs in vacuum, at 0 K, with the film strained to the substrate. Indices are on the axes of each space group's standard setting. Each crystal was relaxed beforehand in r²SCAN+rVV10 in VASP. The learned potential PET-MAD ranked its faces and endings, and with D3 chose the arrangement, and but for magnetic metals and some other magnets set the film's thinning and inner displacements and each slab's far face, which DFT holds as they are. r²SCAN+rVV10 in our DFT code (PAW, 480 eV, dipole correction) relaxed up to 6 Å on each side of the interface, and the same atoms of each slab alone, for up to three pairs of endings. The values are those of the pair with the highest work of separation less the cost of its two cuts, which is the potential's less what the bare slabs gain in DFT. Band edges are those of the unstrained bulk crystals in HSE06, plus any spin–orbit shift from r²SCAN in VASP, lined up by the atoms' potentials in each slab's middle, and followed to the interface along any field there.", "check_against_measurements": {"summary": "The valence offsets were compared with published measurements on 103 pairs, whatever face was measured, and the conduction offsets on 40, many of them derived from measured gaps. They were 0.91 and 0.93 eV off (root mean square). Half of the valence offsets were within 0.38 eV, but 19 missed by over 1 eV, and the worst by 3.9 eV. Sorted afterwards, those with a face that is said to be made neutral by a partly filled plane, or with a warning of a field, did no better than predicting no change, and those with a gap of over 6 eV were about 1.2 eV off. The work and the dipole are unchecked. About a fifth of the library was added after this comparison: most of its magnets, ordered alloys and semimetals, every crystal of over 24 atoms, and those with Pr, Nd or a noble gas.", "properties": {"valence offset": {"bar": "missed, with a mean error in a change of 0.92 eV, against a bar of 0.35 and 1.76 for predicting no change", "least_change_taken_as_resolved": "0.95 eV"}, "conduction offset": {"bar": "missed, with a mean error in a change of 0.70 eV, against a bar of 0.35 and 1.42 for predicting no change", "least_change_taken_as_resolved": "0.95 eV"}}}, "warnings": ["Nothing tests how far the two crystals would react in time, or whether this interface could be grown. Other faces, endings or oxygen contents can give very different values."], "substrate": {"formula": "Sc2O2S", "space_group": "P6_3/mmc", "lattice_lengths_A": [3.527, 3.527, 12.538], "face": "(0001)", "cells_in_the_ending": 1, "outer_planes_before_relaxing": "O, Sc at 0.5 Å, S at 2.3 Å", "on_the_relaxed_bare_face": "each element's outermost atom lies at a depth of 0.0 Å for O, 0.6 Å for Sc and 2.4 Å for S", "hse06_gap_eV": 3.24, "r2scan_rvv10_gap_without_spin_orbit_coupling_eV": 2.39, "spin_orbit_coupling_included": false, "bare_ionisation_energy_eV": 6.01, "bare_electron_affinity_eV": 2.77}, "film": {"formula": "CaZn2As2", "space_group": "P-3m1", "lattice_lengths_A": [4.134, 4.134, 6.963], "face": "(0001)", "cells_in_the_ending": 1, "outer_planes_before_relaxing": "Zn, As at 0.8 Å, Ca at 2.6 Å", "on_the_relaxed_bare_face": "each element's outermost atom lies at a depth of 0.0 Å for Zn, 0.4 Å for As and 2.3 Å for Ca", "note": "The lattice lengths are the unstrained crystal's, and the bare levels the strained film's.", "hse06_gap_eV": 1.21, "r2scan_rvv10_gap_without_spin_orbit_coupling_eV": 0.89, "spin_orbit_coupling_included": true, "bare_ionisation_energy_eV": 4.49, "bare_electron_affinity_eV": 3.28}, "fit": "3 cells of CaZn₂As₂(0001) on 4 of Sc₂O₂S(0001), with [01-10] along [11-20], in 43.1 Å² and 120 atoms; the film is strained by −1.5% and −1.5% in the plane and +0.9% along its normal", "values": {"valence_offset_eV": 2.29, "conduction_offset_eV": 0.26, "work_of_separation_J_per_m2": 0.48, "shortest_distance_across_A": 2.29, "interface_dipole_eV": 0.77, "alignment": "staggered (type II), with the lower conduction edge in Sc₂O₂S and the higher valence edge in CaZn₂As₂"}, "standard_errors": {}, "definitions": {"valence_offset_eV": "The film's valence edge less the substrate's.", "conduction_offset_eV": "The film's conduction edge less the substrate's.", "work_of_separation_J_per_m2": "The energy to part the interface into two relaxed slabs, with the film still strained.", "shortest_distance_across_A": "The shortest distance between an atom of the substrate and one of the film.", "interface_dipole_eV": "How far joining raises the film's levels against the substrate's, from where a common vacuum level puts them."}, "search": ["the learned potential PET-MAD, with D3's dispersion, relaxed 32 placings, and has a work of separation of 0.64 J/m² for this one", "Sc₂O₂S ends, before relaxing and in one cell of its face, in O, Sc at 0.5 Å, S at 2.3 Å", "CaZn₂As₂ ends, before relaxing and in one cell of its face, in Zn, As at 0.8 Å, Ca at 2.6 Å"], "other_endings": [], "bonding": "shortest distance across 2.29 Å (Zn–O, the film's atom first); contacts within 1.17 times their covalent radii and 0.7 Å of both atoms' shortest: none", "structure": {"cell_A": [[7.055, 0.0, 0.0], [-3.527, 6.11, 0.0], [0.0, 0.0, 60.48]], "symbols": "O Sc S Sc O O Sc S Sc O O Sc S Sc O O Sc S Sc O O Sc S Sc O O Sc S Sc O O Sc S Sc O O Sc S Sc O O Sc S Sc O O Sc S Sc O O Sc S Sc O O Sc S Sc O Zn As Ca As Zn Zn As Ca As Zn Zn As Ca As Zn Zn As Ca As Zn Zn As Ca As Zn Zn As Ca As Zn Zn As Ca As Zn Zn As Ca As Zn Zn As Ca As Zn Zn As Ca As Zn Zn As Ca As Zn Zn As Ca As Zn", "substrate_atoms": 60, "positions_from_the_learned_potential_A": [[-0.0, 2.04, 7.61], [1.76, 1.02, 8.18], [3.52, 6.11, 9.97], [1.76, 1.02, 11.76], [-0.0, 2.04, 12.27], [1.76, 1.02, 13.9], [-0.0, 2.04, 14.43], [0.0, 0.0, 16.22], [-0.0, 2.04, 18.01], [1.76, 1.02, 18.53], [-0.0, 2.04, 20.18], [1.76, 1.02, 20.65], [0.01, 0.01, 22.47], [1.77, 1.02, 24.2], [0.15, 2.2, 24.86], [-1.77, 5.09, 7.61], [-0.0, 4.07, 8.18], [5.29, 3.05, 9.97], [-0.0, 4.07, 11.76], [-1.77, 5.09, 12.27], [-0.0, 4.07, 13.9], [-1.76, 5.09, 14.43], [-1.76, 3.05, 16.22], [-1.76, 5.09, 18.01], [-0.0, 4.07, 18.53], [-1.77, 5.09, 20.18], [-0.0, 4.08, 20.66], [-1.76, 3.06, 22.52], [-0.01, 4.16, 24.25], [-1.97, 5.13, 24.88], [3.52, 2.04, 7.61], [5.29, 1.02, 8.18], [-0.0, 6.11, 9.97], [5.29, 1.02, 11.76], [3.52, 2.04, 12.27], [5.29, 1.02, 13.9], [3.53, 2.04, 14.43], [3.53, 0.0, 16.22], [3.53, 2.04, 18.01], [5.29, 1.02, 18.53], [3.53, 2.04, 20.18], [5.3, 1.02, 20.66], [-0.01, 6.1, 22.47], [5.37, 0.98, 24.24], [3.6, 1.83, 24.85], [1.76, 5.09, 7.61], [3.52, 4.07, 8.18], [1.76, 3.05, 9.97], [3.52, 4.07, 11.76], [1.76, 5.09, 12.27], [3.53, 4.07, 13.9], [1.76, 5.09, 14.43], [1.76, 3.05, 16.22], [1.76, 5.09, 18.01], [3.53, 4.07, 18.53], [1.76, 5.09, 20.18], [3.53, 4.07, 20.66], [1.78, 3.04, 22.47], [3.46, 4.01, 24.26], [1.77, 5.09, 24.74], [3.0, 3.05, 52.87], [4.18, 1.01, 52.47], [-1.7, 3.05, 50.52], [3.01, 3.05, 48.7], [4.18, 1.01, 47.92], [3.0, 3.05, 46.11], [4.18, 1.01, 45.32], [-1.7, 3.05, 43.5], [3.01, 3.05, 41.68], [4.18, 1.01, 40.89], [3.0, 3.05, 39.09], [4.18, 1.01, 38.29], [-1.7, 3.05, 36.47], [3.01, 3.05, 34.65], [4.18, 1.01, 33.86], [3.0, 3.05, 32.06], [4.17, 1.02, 31.29], [-1.71, 3.05, 29.42], [2.97, 3.16, 27.6], [4.06, 1.11, 27.02], [-0.52, 5.09, 52.87], [0.65, 3.05, 52.47], [1.83, 5.09, 50.52], [-0.52, 5.09, 48.7], [0.65, 3.05, 47.92], [-0.52, 5.09, 46.11], [0.65, 3.05, 45.32], [1.83, 5.09, 43.5], [-0.52, 5.09, 41.68], [0.65, 3.05, 40.89], [-0.52, 5.09, 39.09], [0.65, 3.05, 38.29], [1.83, 5.09, 36.47], [-0.52, 5.09, 34.65], [0.65, 3.05, 33.86], [-0.52, 5.09, 32.06], [0.65, 3.04, 31.29], [1.83, 5.09, 29.52], [-0.43, 5.06, 27.63], [0.61, 2.91, 27.0], [-0.52, 1.01, 52.87], [-2.88, 5.08, 52.47], [1.83, 1.02, 50.52], [-0.52, 1.01, 48.7], [-2.87, 5.08, 47.92], [-0.52, 1.01, 46.11], [-2.87, 5.09, 45.32], [1.83, 1.01, 43.5], [-0.52, 1.01, 41.68], [-2.87, 5.08, 40.89], [-0.52, 1.01, 39.09], [-2.87, 5.09, 38.29], [1.83, 1.01, 36.47], [-0.52, 1.01, 34.65], [-2.87, 5.08, 33.86], [-0.52, 1.01, 32.06], [-2.87, 5.09, 31.29], [1.82, 1.02, 29.4], [6.45, 0.94, 27.62], [-2.73, 5.14, 26.97]], "relaxed_positions_A": [[-0.0, 2.04, 7.61], [1.76, 1.02, 8.18], [3.52, 6.11, 9.97], [1.76, 1.02, 11.76], [-0.0, 2.04, 12.27], [1.76, 1.02, 13.9], [0.0, 2.04, 14.43], [0.0, 0.0, 16.22], [0.0, 2.04, 18.01], [1.76, 1.02, 18.53], [-0.0, 2.04, 20.16], [1.77, 1.02, 20.67], [0.01, 0.01, 22.46], [1.77, 1.02, 24.21], [0.15, 2.2, 24.83], [-1.77, 5.09, 7.61], [-0.0, 4.07, 8.18], [5.29, 3.05, 9.97], [-0.0, 4.07, 11.76], [-1.77, 5.09, 12.27], [0.0, 4.07, 13.9], [-1.76, 5.09, 14.43], [-1.76, 3.05, 16.22], [-1.76, 5.09, 18.01], [0.0, 4.07, 18.53], [-1.77, 5.09, 20.16], [-0.0, 4.08, 20.68], [-1.76, 3.06, 22.51], [-0.02, 4.17, 24.28], [-1.97, 5.13, 24.84], [3.52, 2.04, 7.61], [5.29, 1.02, 8.18], [-0.0, 6.11, 9.97], [5.29, 1.02, 11.76], [3.52, 2.04, 12.27], [5.29, 1.02, 13.9], [3.53, 2.04, 14.43], [3.53, 0.0, 16.22], [3.53, 2.04, 18.01], [5.29, 1.02, 18.53], [3.53, 2.04, 20.16], [5.3, 1.02, 20.68], [-0.01, 6.1, 22.46], [5.39, 0.99, 24.27], [3.61, 1.83, 24.83], [1.76, 5.09, 7.61], [3.52, 4.07, 8.18], [1.76, 3.05, 9.97], [3.52, 4.07, 11.76], [1.76, 5.09, 12.27], [3.53, 4.07, 13.9], [1.76, 5.09, 14.43], [1.76, 3.05, 16.22], [1.76, 5.09, 18.01], [3.53, 4.07, 18.53], [1.76, 5.09, 20.16], [3.53, 4.07, 20.68], [1.78, 3.05, 22.46], [3.46, 4.0, 24.28], [1.77, 5.09, 24.72], [2.98, 3.05, 52.89], [4.15, 1.01, 52.49], [-1.72, 3.05, 50.54], [2.98, 3.05, 48.73], [4.15, 1.01, 47.94], [2.98, 3.05, 46.13], [4.15, 1.02, 45.34], [-1.73, 3.05, 43.52], [2.98, 3.05, 41.7], [4.15, 1.01, 40.91], [2.98, 3.05, 39.11], [4.15, 1.02, 38.31], [-1.73, 3.05, 36.5], [2.98, 3.05, 34.68], [4.15, 1.01, 33.88], [2.98, 3.05, 32.08], [4.14, 1.03, 31.29], [-1.73, 3.05, 29.45], [2.94, 3.17, 27.58], [4.03, 1.11, 27.01], [-0.55, 5.09, 52.89], [0.62, 3.05, 52.49], [1.8, 5.09, 50.54], [-0.55, 5.09, 48.73], [0.63, 3.05, 47.94], [-0.55, 5.09, 46.13], [0.63, 3.05, 45.34], [1.8, 5.09, 43.52], [-0.55, 5.09, 41.7], [0.63, 3.05, 40.91], [-0.55, 5.09, 39.11], [0.63, 3.05, 38.31], [1.8, 5.09, 36.5], [-0.55, 5.09, 34.68], [0.63, 3.05, 33.88], [-0.55, 5.09, 32.08], [0.62, 3.04, 31.29], [1.8, 5.09, 29.55], [-0.44, 5.05, 27.58], [0.59, 2.9, 27.0], [-0.55, 1.02, 52.89], [-2.9, 5.09, 52.49], [1.8, 1.02, 50.54], [-0.55, 1.01, 48.73], [-2.9, 5.09, 47.94], [-0.55, 1.02, 46.13], [-2.9, 5.09, 45.34], [1.8, 1.01, 43.52], [-0.55, 1.01, 41.7], [-2.9, 5.09, 40.91], [-0.55, 1.02, 39.11], [-2.9, 5.09, 38.31], [1.8, 1.01, 36.5], [-0.55, 1.01, 34.68], [-2.9, 5.09, 33.88], [-0.55, 1.02, 32.08], [-2.89, 5.09, 31.29], [1.8, 1.02, 29.44], [6.41, 0.93, 27.59], [-2.76, 5.14, 26.99]], "largest_force_eV_per_A": 0.009}, "run_times": ["structure search with the learned potential PET-MAD and D3 (120 atoms): 121 s on 16 vCPUs (AMD EPYC).", "r²SCAN+rVV10 potentials and edges of a bulk crystal in our DFT code, 2 runs (5 to 10 atoms): 7 to 8 s each on 16 vCPUs (Intel Xeon).", "HSE06 band edges of a bulk crystal in our DFT code, 2 runs (5 to 10 atoms): 10 to 12 s each on 16 vCPUs (AMD EPYC, Intel Xeon).", "r²SCAN+rVV10 relaxation of a slab in our DFT code, 3 runs (60 to 120 atoms): 29 to 705 s each on 16 vCPUs (Intel Xeon).", "r²SCAN+rVV10 single point of a slab in our DFT code, 3 runs (60 to 120 atoms): 16 to 540 s each on 16 vCPUs (AMD EPYC, Intel Xeon)."]}